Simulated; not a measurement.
{"formula": "BaLuSi4N7", "space_group": "P6_3mc", "property": "Bader charges", "method": {"name": "r²SCAN, with Bader's analysis of the density", "program": "our DFT code", "known_error": "In our tests on over 100 crystals, our DFT code's and VASP's mean charges of an element differed by 0.01 e in the median, and by about 0.3 e at most, in perchlorates, where our DFT code's match a calculation with all the electrons."}, "notes": ["Sites are numbered by element in the order of the structure's list, and are given only where an element's atoms differ by 0.05 e or more.", "A Bader charge is not an oxidation state: in a salt it's usually smaller, and in an alloy it also counts how the atoms share the space.", "Our own script averages the atoms' charges, and gives any maximum of the density on a bond between two like atoms of a non-metal or metalloid to those atoms.", "The remaining notes are on the crystal's structure and ground state.", "The gap in r²SCAN is typically 20 to 30% too narrow, by our tests."], "structure": {"cell": {"a": 6.017, "c": 9.796}, "sites": [["Ba", "2b", "1/3", "2/3", 0], ["Lu", "2b", "1/3", "2/3", 0.3738], ["Si", "2a", 0, 0, 0.4507], ["Si", "6c", 0.1741, 0.8259, 0.6837], ["N", "2a", 0, 0, 0.2593], ["N", "6c", 0.154, 0.846, 0.51], ["N", "6c", 0.4889, 0.5111, 0.7377]], "relaxed_in": "r²SCAN", "starting_structure": "a guess, made by putting other elements into another crystal's structure, and relaxing or resizing it with learned potentials"}, "values": {"mean_charges_e": {"Ba": 1.48, "Lu": 2.13, "Si": 3.14, "N": -2.31}, "charges_of_unlike_sites_e": {"N1": -2.37, "N2": -2.3, "N3": -2.29}, "mean_basin_volumes_Å3": {"Ba": 21.5, "Lu": 11.7, "Si": 3.4, "N": 15.2}}, "ground_state": {"method": "r²SCAN", "program": "our DFT code", "energy_above_hull_meV_per_atom": 0, "magnetic_order": "none"}, "run_times": {"this_property": ["Our DFT code, r²SCAN single point with Bader charges (26 atoms, 144 k-points): 74 s on 4 vCPUs (Intel Xeon)."]}}